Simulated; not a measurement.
{"series": "Tensile strength of grain boundaries of Au (fcc) with Sn", "what_changes": "the boundary, and with it the coverage", "about": "These values are gathered from the members' own records, and the series may have further members that aren't given here. A pair of members is compared in the methods that have both. The methods disagree on it if two put it in opposite orders, each by more than any stated margin, and it's otherwise too close to tell if one is within that margin. Signs are counted likewise. A percentage is null where the mean size is within the margin. Agreement between methods doesn't show that they're right.", "quantities": [{"quantity": "the ideal tensile strength, in GPa", "methods_and_checks": ["Plane-wave PAW DFT in VASP 6.6.1 (our patched build, which its runs name), at 0 K, without vibrations or spin–orbit coupling. A periodic bicrystal is stretched along its boundaries' normal, with its width held at the bulk's and no shear strain, and its atoms are relaxed at each step. The strength is the highest normal stress on that path. r²SCAN, PBEsol and RPBE each have a path of their own, on their own lattice and with their own random shaking. The cell is too small for a crack or a dislocation to start locally, so this is an ideal strength, far above a real one. In our tests, other shaking and a finer k-mesh changed 15 strengths of six boundaries by a median 2%, but one by over 10% (Cu with Bi), and moved Cu's stresses before the peak by up to 9% of its strength, and Al's by about 5%. Merely rerunning an Ir boundary that rearranges changed its strength by up to 12%. Doubling the cell's narrow side lowered the strength of Mo's Σ5 (310) by 11%, and made the Σ3 (111) of Mo and W give way sooner too, but didn't change that of NiAl's Σ5 (310). A second code, our DFT code, with the unstretched cell's height and shear relaxed, gave seven r²SCAN strengths from 5% lower to 0.5% higher. This sort passed its lab check, of the sign of a guest's effect in metals, but with no margin. By the median of two or three boundaries, r²SCAN had the right sign for 36 of 37 pairs of guest and metal that mechanical tests find embrittled, and for 4 of 6 that they find strengthened. Three of those six changes are within 2% of zero, and it wrongly has Th weaken Ir by about 30%. Two more pairs had too few values. Most of the measurements are loose, and the strengths' sizes are unchecked."], "members": [{"member": "Σ7 (321)[-111] symmetric tilt boundary, at 3.1 atoms per nm²", "note": "At its highest point in PBEsol the fixed cell also bears a shear stress, of up to 6% of its strength, so grains that were free to slide might give another value.", "r²SCAN": 8.0, "PBEsol": 9.8, "RPBE": 5.5}, {"member": "Σ9 (221)[1-10] symmetric tilt boundary, at 2.0 atoms per nm²", "r²SCAN": 8.1, "PBEsol": 10.2, "RPBE": 5.7}], "agreement": {"margin": 0.5, "all methods": {"on_each_member's_sign": {"agree": 2, "disagree": 0}, "on_each_pair's_order": {"agree": 0, "disagree": 0, "too_close_to_tell": 1}}, "PBEsol against r²SCAN": {"on_each_member's_sign": {"agree": 2, "disagree": 0}, "on_each_pair's_order": {"agree": 0, "disagree": 0, "too_close_to_tell": 1}, "mean_difference": 1.95, "mean_absolute_difference_as_percent_of_the_mean_size": 24.2, "mean_absolute_difference_in_changes_between_members_as_percent_of_their_mean_size": null}, "RPBE against r²SCAN": {"on_each_member's_sign": {"agree": 2, "disagree": 0}, "on_each_pair's_order": {"agree": 0, "disagree": 0, "too_close_to_tell": 1}, "mean_difference": -2.45, "mean_absolute_difference_as_percent_of_the_mean_size": 30.4, "mean_absolute_difference_in_changes_between_members_as_percent_of_their_mean_size": null}}}, {"quantity": "its change from that of the clean boundary, in per cent", "methods_and_checks": ["Plane-wave PAW DFT in VASP 6.6.1 (our patched build, which its runs name), at 0 K, without vibrations or spin–orbit coupling. A periodic bicrystal is stretched along its boundaries' normal, with its width held at the bulk's and no shear strain, and its atoms are relaxed at each step. The strength is the highest normal stress on that path. r²SCAN, PBEsol and RPBE each have a path of their own, on their own lattice and with their own random shaking. The cell is too small for a crack or a dislocation to start locally, so this is an ideal strength, far above a real one. In our tests, other shaking and a finer k-mesh changed 15 strengths of six boundaries by a median 2%, but one by over 10% (Cu with Bi), and moved Cu's stresses before the peak by up to 9% of its strength, and Al's by about 5%. Merely rerunning an Ir boundary that rearranges changed its strength by up to 12%. Doubling the cell's narrow side lowered the strength of Mo's Σ5 (310) by 11%, and made the Σ3 (111) of Mo and W give way sooner too, but didn't change that of NiAl's Σ5 (310). A second code, our DFT code, with the unstretched cell's height and shear relaxed, gave seven r²SCAN strengths from 5% lower to 0.5% higher. This sort passed its lab check, of the sign of a guest's effect in metals, but with no margin. By the median of two or three boundaries, r²SCAN had the right sign for 36 of 37 pairs of guest and metal that mechanical tests find embrittled, and for 4 of 6 that they find strengthened. Three of those six changes are within 2% of zero, and it wrongly has Th weaken Ir by about 30%. Two more pairs had too few values. Most of the measurements are loose, and the strengths' sizes are unchecked."], "members": [{"member": "Σ7 (321)[-111] symmetric tilt boundary, at 3.1 atoms per nm²", "note": "At its highest point in PBEsol the fixed cell also bears a shear stress, of up to 6% of its strength, so grains that were free to slide might give another value.", "r²SCAN": -23.0, "PBEsol": -23.4, "RPBE": -23.2}, {"member": "Σ9 (221)[1-10] symmetric tilt boundary, at 2.0 atoms per nm²", "r²SCAN": -2.5, "PBEsol": -27.0, "RPBE": 0.8}], "agreement": {"margin": 10.0, "all methods": {"on_each_member's_sign": {"agree": 1, "disagree": 0, "too_close_to_tell": 1}, "on_each_pair's_order": {"agree": 0, "disagree": 0, "too_close_to_tell": 1}}, "PBEsol against r²SCAN": {"on_each_member's_sign": {"agree": 1, "disagree": 0, "too_close_to_tell": 1}, "on_each_pair's_order": {"agree": 0, "disagree": 0, "too_close_to_tell": 1}, "mean_difference": -12.4, "mean_absolute_difference_as_percent_of_the_mean_size": 97.6, "mean_absolute_difference_in_changes_between_members_as_percent_of_their_mean_size": 117.6}, "RPBE against r²SCAN": {"on_each_member's_sign": {"agree": 1, "disagree": 0, "too_close_to_tell": 1}, "on_each_pair's_order": {"agree": 1, "disagree": 0}, "mean_difference": 1.55, "mean_absolute_difference_as_percent_of_the_mean_size": 13.7, "mean_absolute_difference_in_changes_between_members_as_percent_of_their_mean_size": 17.1}}}]}